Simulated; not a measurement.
{"formula": "Cu15Ga", "space_group": "P4/mmm", "property": "Bader charges", "method": {"name": "r²SCAN, with Bader's analysis of the density", "program": "our DFT code", "known_error": "In our tests on over 100 crystals, our DFT code's and VASP's mean charges of an element differed by 0.01 e in the median, and by about 0.3 e at most, in perchlorates, where our DFT code's match a calculation with all the electrons."}, "notes": ["Sites are numbered by element in the order of the structure's list, and are given only where an element's atoms differ by 0.05 e or more.", "A Bader charge is not an oxidation state: in a salt it's usually smaller, and in an alloy it also counts how the atoms share the space.", "Our own script averages the atoms' charges, and gives any maximum of the density on a bond between two like atoms of a non-metal or metalloid to those atoms.", "Electrons between the atoms, as in an electride, count as an atom's unless the density has a maximum there."], "values": {"mean_charges_e": {"Cu": -0.02, "Ga": 0.26}, "charges_of_unlike_sites_e": {"Cu1": 0.0, "Cu2": -0.09, "Cu3": 0.0, "Cu4": 0.0, "Cu5": -0.01, "Cu6": 0.0, "Cu7": -0.04}, "mean_basin_volumes_Å3": {"Cu": 11.6, "Ga": 12.5}}, "structure": {"cell": {"a": 3.6, "c": 14.342}, "sites": [["Cu", "1a", 0, 0, 0], ["Cu", "1b", 0, 0, 0.5], ["Cu", "1c", 0.5, 0.5, 0], ["Cu", "2g", 0, 0, 0.2474], ["Cu", "2h", 0.5, 0.5, 0.2463], ["Cu", "4i", 0, 0.5, 0.1235], ["Cu", "4i", 0, 0.5, 0.3713], ["Ga", "1d", 0.5, 0.5, 0.5]], "relaxed_in": "r²SCAN", "starting_structure": "a guess, made by putting other elements into another crystal's structure, and relaxing or resizing it with learned potentials"}, "ground_state": {"method": "r²SCAN", "program": "our DFT code", "energy_above_hull_meV_per_atom": 5, "magnetic_order": "none"}, "run_times": {"this_property": ["Our DFT code, r²SCAN single point with Bader charges (16 atoms, 1,176 k-points): 29 s on 16 vCPUs (AMD EPYC)."]}}